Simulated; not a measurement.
{"series": "Ordered monolayers: R = octyl; bare α-Al₂O₃(0001); 2.56 molecules per nm²", "what_changes": "the head", "about": "These values are gathered from the members' own records, and the series may have further members that aren't given here. A pair of members is compared in the methods that have both. The methods disagree on it if two put it in opposite orders, each by more than any stated margin, and it's otherwise too close to tell if one is within that margin. Signs are counted likewise. A percentage is null where the mean size is within the margin. Agreement between methods doesn't show that they're right.", "quantities": [{"quantity": "the energy of the equation, per molecule, in eV", "members": [{"member": "R–COOH → RCOO* + H*", "rev-vdW-DF2": -2.75, "r²SCAN+rVV10": -2.78, "optB88-vdW": -3.16, "BEEF-vdW": -2.62}, {"member": "R–NH₂ → RNH₂*", "rev-vdW-DF2": -2.4, "r²SCAN+rVV10": -2.55, "optB88-vdW": -2.72, "BEEF-vdW": -2.09}, {"member": "R–OH → RO* + H*", "rev-vdW-DF2": -2.26, "r²SCAN+rVV10": -2.36, "optB88-vdW": -2.6, "BEEF-vdW": -2.11}, {"member": "R–PO(OH)₂ → RPO₃H* + H*", "note": "Protons moved as it relaxed. In each cell the molecules have given 2 to the face, where by the equation they give 1. The values are of the relaxed structure. One of the face's Al has moved by 2.0 Å under the layer, and the values include that change of the face.", "rev-vdW-DF2": -4.82, "r²SCAN+rVV10": -5.12, "optB88-vdW": -5.2, "BEEF-vdW": -4.48}, {"member": "R–SH → RS* + H*", "rev-vdW-DF2": -2.09, "r²SCAN+rVV10": -2.19, "optB88-vdW": -2.42, "BEEF-vdW": -1.78}, {"member": "R–SO₃H → RSO₃* + H*", "rev-vdW-DF2": -3.39, "r²SCAN+rVV10": -3.5, "optB88-vdW": -3.82, "BEEF-vdW": -3.2}], "agreement": {"margin": 0.1, "r²SCAN+rVV10 against rev-vdW-DF2": {"on_each_member's_sign": {"agree": 6, "disagree": 0}, "on_each_pair's_order": {"agree": 15, "disagree": 0}, "mean_difference": -0.132, "mean_absolute_difference_as_percent_of_the_mean_size": 4.5, "mean_absolute_difference_in_changes_between_members_as_percent_of_their_mean_size": 8.7}, "optB88-vdW against rev-vdW-DF2": {"on_each_member's_sign": {"agree": 6, "disagree": 0}, "on_each_pair's_order": {"agree": 15, "disagree": 0}, "mean_difference": -0.368, "mean_absolute_difference_as_percent_of_the_mean_size": 12.5, "mean_absolute_difference_in_changes_between_members_as_percent_of_their_mean_size": 4.8}, "BEEF-vdW against rev-vdW-DF2": {"on_each_member's_sign": {"agree": 6, "disagree": 0}, "on_each_pair's_order": {"agree": 14, "disagree": 0, "too_close_to_tell": 1}, "mean_difference": 0.238, "mean_absolute_difference_as_percent_of_the_mean_size": 8.1, "mean_absolute_difference_in_changes_between_members_as_percent_of_their_mean_size": 9.5}}}, {"quantity": "the change of work function, in eV"}]}